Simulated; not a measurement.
{"formula": "Sr2CuReN4", "space_group": "P2_1/m", "property": "Bader charges", "method": {"name": "r²SCAN, with Bader's analysis of the density", "program": "our DFT code", "known_error": "In our tests on over 100 crystals, our DFT code's and VASP's mean charges of an element differed by 0.01 e in the median, and by about 0.3 e at most, in perchlorates, where our DFT code's match a calculation with all the electrons."}, "notes": ["Sites are numbered by element in the order of the structure's list, and are given only where an element's atoms differ by 0.05 e or more.", "A Bader charge is not an oxidation state: in a salt it's usually smaller, and in an alloy it also counts how the atoms share the space.", "Our own script averages the atoms' charges, and gives any maximum of the density on a bond between two like atoms of a non-metal or metalloid to those atoms.", "The values leave out spin–orbit coupling."], "structure": {"cell": {"a": 6.254, "b": 5.833, "c": 7.124, "beta": 109.11}, "sites": [["Sr", "2e", 0.1844, 0.25, 0.4177], ["Sr", "2e", 0.2683, 0.25, 0.9412], ["Cu", "2e", 0.6625, 0.25, 0.3762], ["Re", "2e", 0.7179, 0.25, 0.7964], ["N", "2e", 0.8964, 0.25, 0.0513], ["N", "2e", 0.9001, 0.25, 0.6319], ["N", "4f", 0.4674, 0.5031, 0.2497]], "relaxed_in": "r²SCAN", "starting_structure": "a guess, made by putting other elements into another crystal's structure, and relaxing or resizing it with learned potentials"}, "values": {"mean_charges_e": {"Sr": 1.53, "Cu": 0.58, "Re": 2.15, "N": -1.45}, "charges_of_unlike_sites_e": {"N1": -1.39, "N2": -1.51, "N3": -1.45}, "mean_basin_volumes_Å3": {"Sr": 17.1, "Cu": 13.7, "Re": 12.3, "N": 15.6}}, "ground_state": {"method": "r²SCAN", "program": "our DFT code", "energy_above_hull_meV_per_atom": 0, "magnetic_order": "none"}, "notes_on_the_results": {"notes": ["The remaining notes are on the crystal's structure and ground state.", "At its size, the gap in r²SCAN is typically 20 to 40% too narrow, by our tests, and can be under half the real one."]}, "run_times": {"this_property": ["Our DFT code, r²SCAN single point with Bader charges (16 atoms, 160 k-points): 8 s on 16 vCPUs (AMD EPYC)."]}}